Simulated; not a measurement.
{"title": "Pt dissolved in ordered TiTaN₂", "series": ["Guests in ordered TiTaN₂, between the sites", "Guests in ordered TiTaN₂, on the N site", "Guests in ordered TiTaN₂, on the Ta site", "Guests in ordered TiTaN₂, on the Ti site", "Pt in conducting nitrides, between the sites", "Pt in conducting nitrides, on a metal's site", "Pt in conducting nitrides, on a non-metal's site"], "method": "Plane-wave PAW DFT in our DFT code, in a neutral periodic cell of the ideal crystal, of fixed size, at 0 K, with no zero-point energy or spin–orbit coupling. The learned potential PET-OMat-S 1.0 proposed starting structures, and gives none of the values. r²SCAN relaxed them with quicker settings: a 2×2×2 k-mesh, a smearing of 0.2 eV, coarser grids, larger cores for a host's late metals, and plane waves that fade out around 390 eV. r²SCAN's energies are single points at those structures, on a 6×6×6 mesh (interpolated from a coarser one) with that cutoff at 570 eV and a search for lower electronic and magnetic states, and are extrapolated from a smearing of 0.1 eV to none. PBEsol, RPBE and optB86b-vdW gave single points on the coarse mesh, with spin only where r²SCAN has moments and with those structures stretched to each one's own lattice, and take r²SCAN's correction for the mesh. Tantalum has 13 valence electrons.", "definitions": "A solution energy is that of putting one guest atom in the crystal, and is positive where that costs energy. The guest comes from face-centred cubic Pt. A removed host atom joins its own pure element (hexagonal close-packed Ti; body-centred cubic Ta; N₂ gas), so energies for different sites aren't for one equilibrium. A relaxation volume is by how much the defect would swell the crystal at a fixed shape (which the bulk modulus also assumes), from the cell's pressure. The strain energy is roughly what that swelling would take off the solution energy, and hasn't been taken off.", "known_errors": "These solution energies haven't been checked against measurements. In tests, a final mesh 1.6 times as dense moved 9 solution energies by 0.03 eV on average (0.9% of their size, and 0.06 eV at most). Cells of twice the size moved 15 solution energies by 0.05 eV on average (1.4% of their size, and 0.19 eV at most). VASP in our DFT code's place moved 9 solution energies by 0.01 eV on average (0.3% of their size, and 0.03 eV at most).", "host": {"name": "ordered TiTaN₂", "structure": "rock salt with its two metals in the γ-LiFeO₂ order, as a model of the random alloy", "space_group": "I4_1/amd (141)", "r²SCAN lattice constants, Å": [4.319, 4.319, 8.647], "r²SCAN bulk modulus, GPa": 322, "supercell": "128 sites, at least 12.22 Å from their images", "formation energy, eV per atom": {"r²SCAN": -1.5, "PBEsol": -1.53, "RPBE": -1.12, "optB86b-vdW": -1.53}, "r²SCAN mean Bader charges, e": {"Ti": 1.74, "Ta": 2.06, "N": -1.9}}, "sites": {"on the Ti site": {"solution energy, eV": {"against pure Ti": {"r²SCAN": 5.91, "PBEsol": 6.43, "RPBE": 5.66, "optB86b-vdW": 6.23}}, "agreement": "r²SCAN, PBEsol, RPBE and optB86b-vdW put it from 5.66 to 6.43 eV, a spread of 13% of r²SCAN's value.", "in r²SCAN": {"guest's nearest atoms' distances, Å": {"N": [1.96, 2.14, 2.47, 2.48]}, "guest's Bader charge, e": -0.02, "guest's Bader volume, Å³": 15.5, "guest's moment, μB": 0.0, "relaxation volume, Å³": 8.6, "those distances in the perfect crystal, Å": {"N": [2.14, 2.14, 2.16, 2.16, 2.16, 2.16]}, "guest's distance from the site, Å": 0.7, "largest move of a host atom, Å": 0.39, "strain energy of the fixed cell, eV": 0.06, "atoms around the guest (x y z from it, Å)": "N -1.91 0.00 0.42; N 0.77 0.00 -2.00; N 0.70 -2.34 0.37; N 0.70 2.35 0.37; Ti -1.68 0.00 -1.97; Ta -1.51 2.22 0.38; Ta -1.52 -2.22 0.38; N 0.69 0.00 2.63; N 2.78 0.00 0.34; Ta -1.39 0.01 2.45; Ta 0.63 -2.22 -1.84; Ta 0.63 2.23 -1.83; N -1.53 -2.12 -1.82; N -1.53 2.12 -1.82; Ti 0.59 -2.15 2.47; Ti 0.59 2.15 2.47; Ti 2.84 0.00 -1.74"}}, "on the Ta site": {"solution energy, eV": {"against pure Ta": {"r²SCAN": 4.24, "PBEsol": 5.08, "RPBE": 4.19, "optB86b-vdW": 4.79}}, "agreement": "r²SCAN, PBEsol, RPBE and optB86b-vdW put it from 4.19 to 5.08 eV, a spread of 21% of r²SCAN's value.", "in r²SCAN": {"guest's nearest atoms' distances, Å": {"N": [1.99, 2.01, 2.48, 2.49], "Ti": [2.51]}, "guest's Bader charge, e": -0.01, "guest's Bader volume, Å³": 15.5, "guest's moment, μB": 0.0, "relaxation volume, Å³": 8.1, "those distances in the perfect crystal, Å": {"N": [2.16, 2.16, 2.16, 2.16, 2.19, 2.19]}, "guest's distance from the site, Å": 0.79, "largest move of a host atom, Å": 0.33, "strain energy of the fixed cell, eV": 0.05, "atoms around the guest (x y z from it, Å)": "N -1.85 0.75 0.01; N 0.77 -1.86 -0.03; N 0.64 0.59 2.32; N 0.62 0.62 -2.33; Ti -1.75 -1.80 -0.01; Ta 0.57 -1.54 2.17; Ti 0.55 -1.55 -2.18; Ti -1.54 0.56 2.19; Ta -1.52 0.55 -2.21; N 2.78 0.58 0.00; N 0.61 2.77 0.00; Ti -1.47 2.73 -0.03; N -1.61 -1.64 2.12; N -1.63 -1.64 -2.12; Ti 2.77 -1.50 0.02; Ta 0.57 2.65 2.11; Ti 0.58 2.69 -2.06; Ti 2.73 0.56 2.05; Ta 2.69 0.54 -2.11"}}, "on the N site": {"solution energy, eV": {"against pure N": {"r²SCAN": 5.96, "PBEsol": 6.21, "RPBE": 5.16, "optB86b-vdW": 6.03}}, "agreement": "r²SCAN, PBEsol, RPBE and optB86b-vdW put it from 5.16 to 6.21 eV, a spread of 18% of r²SCAN's value.", "in r²SCAN": {"guest's nearest atoms' distances, Å": {"Ti": [2.35, 2.42, 2.42], "Ta": [2.45, 2.45, 2.53], "N": [2.95, 2.96, 2.98, 2.98]}, "guest's Bader charge, e": -1.37, "guest's Bader volume, Å³": 18.6, "guest's moment, μB": 0.0, "relaxation volume, Å³": 16.3, "those distances in the perfect crystal, Å": {"Ti": [2.14, 2.16, 2.16], "Ta": [2.16, 2.16, 2.19]}, "guest's distance from the site, Å": 0.11, "largest move of a host atom, Å": 0.32, "strain energy of the fixed cell, eV": 0.21, "atoms around the guest (x y z from it, Å)": "Ti -0.01 -0.01 2.35; Ti -0.01 2.41 -0.21; Ti 0.00 -2.41 -0.20; Ta 2.44 -0.01 -0.23; Ta -2.44 -0.01 -0.24; Ta 0.00 -0.01 -2.53; N 0.00 2.16 2.02; N 0.00 -2.17 2.02; N 2.17 -0.01 2.04; N -2.18 0.00 2.04; N 2.18 2.16 -0.13; N -2.18 2.16 -0.13; N 2.18 -2.17 -0.13; N -2.18 -2.18 -0.13; N 0.00 2.17 -2.29; N 0.00 -2.18 -2.28; N 2.15 0.00 -2.35; N -2.15 0.00 -2.35"}}, "added, as an interstitial": {"solution energy, eV": {"r²SCAN": 8.81, "PBEsol": 9.54, "RPBE": 8.49, "optB86b-vdW": 9.12}, "agreement": "r²SCAN, PBEsol, RPBE and optB86b-vdW put it from 8.49 to 9.54 eV, a spread of 12% of r²SCAN's value.", "in r²SCAN": {"form": "The guest is on a site of N, 0.45 Å from its centre. Empty or shared site: Ti (1.7 Å from the guest). An atom of Ti (2.4 Å from the guest) lies off the sites, 1.88 Å from an atom of N. An atom of N (2.7 Å from the guest) lies off the sites, 1.88 Å from an atom of Ti.", "guest's nearest atoms' distances, Å": {"Ti": [2.38, 2.39, 2.55], "Ta": [2.45, 2.52, 2.7], "N": [2.72, 2.93, 2.97, 3.0, 3.07, 3.09]}, "guest's Bader charge, e": -1.47, "guest's Bader volume, Å³": 19.5, "guest's moment, μB": 0.0, "relaxation volume, Å³": 29.1, "atoms around the guest (x y z from it, Å)": "Ti -0.15 2.32 -0.51; Ti -0.56 -0.59 2.24; Ta 2.37 -0.31 -0.54; Ta -2.47 -0.14 -0.47; Ti -0.17 -2.51 -0.45; Ta -0.15 -0.22 -2.68; N 0.82 0.66 2.51; N -0.19 2.45 1.58; N 2.13 2.01 -0.47; N 2.53 -0.33 1.57; N -0.13 -2.48 1.80; N -2.46 -0.29 1.84; N -2.29 2.05 -0.47; N 2.06 -2.38 -0.46; Ta 1.98 1.91 1.63; N -0.08 2.00 -2.56; N -2.28 -2.30 -0.47; Ta -2.18 1.87 1.68; N 2.04 -0.16 -2.64; N -0.08 -2.34 -2.52; N -2.26 -0.17 -2.60", "strain energy of the fixed cell, eV": 0.66}}}, "run_times": ["r²SCAN relaxation of the perfect supercell, in our DFT code (128 atoms): 82 s on 16 vCPUs (AMD EPYC).", "r²SCAN single points at the full cutoff, on the fine mesh with a search for lower electronic states, and on the coarse mesh, in our DFT code, 11 runs (128 to 129 atoms): 51 to 79 s each on one H100.", "single points in PBEsol, RPBE, optB86b-vdW, in our DFT code, 5 runs (128 to 129 atoms): 12 to 46 s each on one H100.", "relaxations of a reference crystal or molecule in each functional, in our DFT code, 10 runs (1 to 8 atoms): 7 to 152 s each on 8 vCPUs (AMD EPYC).", "a search for single sites' forms with the learned potential PET-OMat-S 1.0, which only proposes structures, 3 runs (128 atoms): 62 to 337 s each on 4 vCPUs (AMD EPYC, Intel Xeon).", "r²SCAN relaxations of one site, in our DFT code, 3 runs (128 atoms): 82 to 189 s each on 8 vCPUs (AMD EPYC).", "a search for forms and paths with the learned potential PET-OMat-S 1.0, which only proposes structures (129 atoms): 1,495 s on 8 vCPUs (AMD EPYC).", "a stretch of the search for the lowest path, which is many r²SCAN relaxations and elastic bands, in our DFT code (129 atoms): 897 s on one H100."]}